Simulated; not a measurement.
{"series": "On Rh(111) with an adatom, one Rh atom takes 3 of an anionic ligand", "what_changes": "the ligand", "about": "These values are gathered from the members' own records, and the series may have further members that aren't given here. A pair of members is compared in the methods that have both. The methods disagree on it if two put it in opposite orders, each by more than any stated margin, and it's otherwise too close to tell if one is within that margin. Signs are counted likewise. A percentage is null where the mean size is within the margin. Agreement between methods doesn't show that they're right.", "quantities": [{"quantity": "the energy to take up the last ligand from its acid, in eV", "methods_and_checks": ["A model of a step in thermal atomic layer etching. Materials and reagents are varied systematically, so this pair needn't be a known or workable etch. Each value is the energy of its equation's right side less the left, so a large positive one is a very unfavourable step. What isn't in square brackets is a gas. Each gas is the one written molecule, though some would condense or form dimers, as those of Al and Ga do strongly. Plane-wave PAW DFT, with no zero-point terms. Learned potentials proposed the structures, r²SCAN+rVV10 converged them, and any other method is a single point on those. RPBE has no dispersion term, so can put a state that dispersion binds, as it does a large adsorbed molecule, far too high. This sort of step hasn't been checked against measurements on surfaces."], "members": [{"member": "HCOO", "note": "[Rh with 2 HCOO] + HCOOH → [Rh with 3 HCOO] + 0.5 H₂. By a learned potential, the surface with 3 HCOO on its Rh atom is metastable by about 0.2 eV. Its own record lists a doubt.", "r²SCAN+rVV10": -0.88, "rev-vdW-DF2": -0.5, "RPBE": 0.59}, {"member": "acac", "note": "[Rh with 2 acac] + Hacac → [Rh with 3 acac] + 0.5 H₂. A ligand's carbon atoms bond to the terrace. acac is acetylacetonate. By a learned potential, the surface with 3 acac on its Rh atom is metastable by about 0.3 eV. Its own record lists a doubt.", "r²SCAN+rVV10": -0.97, "rev-vdW-DF2": -0.57, "RPBE": 1.3}, {"member": "hfac", "note": "[Rh with 2 hfac] + Hhfac → [Rh with 3 hfac] + 0.5 H₂. A ligand's carbon atoms bond to the terrace. hfac is hexafluoroacetylacetonate. By a learned potential, the surface with 3 hfac on its Rh atom is metastable by about 0.3 eV. Its own record lists a doubt.", "r²SCAN+rVV10": -0.92, "rev-vdW-DF2": -0.48, "RPBE": 0.97}], "agreement": {"margin": 0.03, "all methods but RPBE": {"on_each_member's_sign": {"agree": 3, "disagree": 0}, "on_each_pair's_order": {"agree": 2, "disagree": 0, "too_close_to_tell": 1}}, "all methods": {"on_each_member's_sign": {"agree": 0, "disagree": 3}, "on_each_pair's_order": {"agree": 0, "disagree": 3}}, "rev-vdW-DF2 against r²SCAN+rVV10": {"on_each_member's_sign": {"agree": 3, "disagree": 0}, "on_each_pair's_order": {"agree": 2, "disagree": 0, "too_close_to_tell": 1}, "mean_difference": 0.407, "mean_absolute_difference_as_percent_of_the_mean_size": 44.0, "mean_absolute_difference_in_changes_between_members_as_percent_of_their_mean_size": 66.7}, "RPBE against r²SCAN+rVV10": {"on_each_member's_sign": {"agree": 0, "disagree": 3}, "on_each_pair's_order": {"agree": 0, "disagree": 3}, "mean_difference": 1.88, "mean_absolute_difference_as_percent_of_the_mean_size": 203.2, "mean_absolute_difference_in_changes_between_members_as_percent_of_their_mean_size": 888.9}}}, {"quantity": "the energy for the atom to leave with its ligands, in eV", "methods_and_checks": ["A model of a step in thermal atomic layer etching. Materials and reagents are varied systematically, so this pair needn't be a known or workable etch. Each value is the energy of its equation's right side less the left, so a large positive one is a very unfavourable step. What isn't in square brackets is a gas. Each gas is the one written molecule, though some would condense or form dimers, as those of Al and Ga do strongly. Plane-wave PAW DFT, with no zero-point terms. Learned potentials proposed the structures, r²SCAN+rVV10 converged them, and any other method is a single point on those. RPBE has no dispersion term, so can put a state that dispersion binds, as it does a large adsorbed molecule, far too high. This sort of step hasn't been checked against measurements on surfaces."], "members": [{"member": "HCOO", "note": "[Rh with 3 HCOO] → [flat surface] + Rh(HCOO)₃. By a learned potential, the surface with 3 HCOO on its Rh atom is metastable by about 0.2 eV. Its own record lists a doubt.", "r²SCAN+rVV10": 3.85, "rev-vdW-DF2": 3.19, "RPBE": 1.16}, {"member": "acac", "note": "[Rh with 3 acac] → [flat surface] + Rh(acac)₃. A ligand's carbon atoms bond to the terrace. By a learned potential, the surface with 3 acac on its Rh atom is metastable by about 0.3 eV. Its own record lists a doubt.", "r²SCAN+rVV10": 4.07, "rev-vdW-DF2": 3.03, "RPBE": -1.93}, {"member": "hfac", "note": "[Rh with 3 hfac] → [flat surface] + Rh(hfac)₃. A ligand's carbon atoms bond to the terrace. By a learned potential, the surface with 3 hfac on its Rh atom is metastable by about 0.3 eV. Its own record lists a doubt.", "r²SCAN+rVV10": 4.67, "rev-vdW-DF2": 3.16, "RPBE": -1.98}], "agreement": {"margin": 0.03, "all methods but RPBE": {"on_each_member's_sign": {"agree": 3, "disagree": 0}, "on_each_pair's_order": {"agree": 1, "disagree": 1, "too_close_to_tell": 1}}, "all methods": {"on_each_member's_sign": {"agree": 1, "disagree": 2}, "on_each_pair's_order": {"agree": 0, "disagree": 3}}, "rev-vdW-DF2 against r²SCAN+rVV10": {"on_each_member's_sign": {"agree": 3, "disagree": 0}, "on_each_pair's_order": {"agree": 1, "disagree": 1, "too_close_to_tell": 1}, "mean_difference": -1.07, "mean_absolute_difference_as_percent_of_the_mean_size": 25.5, "mean_absolute_difference_in_changes_between_members_as_percent_of_their_mean_size": 103.7}, "RPBE against r²SCAN+rVV10": {"on_each_member's_sign": {"agree": 1, "disagree": 2}, "on_each_pair's_order": {"agree": 0, "disagree": 3}, "mean_difference": -5.11, "mean_absolute_difference_as_percent_of_the_mean_size": 121.8, "mean_absolute_difference_in_changes_between_members_as_percent_of_their_mean_size": 482.9}}}, {"quantity": "the energy of the whole removal from this site, in eV", "methods_and_checks": ["A model of a step in thermal atomic layer etching. Materials and reagents are varied systematically, so this pair needn't be a known or workable etch. Each value is the energy of its equation's right side less the left, so a large positive one is a very unfavourable step. What isn't in square brackets is a gas. Each gas is the one written molecule, though some would condense or form dimers, as those of Al and Ga do strongly. Plane-wave PAW DFT, with no zero-point terms. Learned potentials proposed the structures, r²SCAN+rVV10 converged them, and any other method is a single point on those. RPBE has no dispersion term, so can put a state that dispersion binds, as it does a large adsorbed molecule, far too high. This sort of step hasn't been checked against measurements on surfaces."], "members": [{"member": "HCOO", "note": "[surface] + 3 HCOOH → [flat surface] + Rh(HCOO)₃ + 1.5 H₂. Its own record lists a doubt.", "r²SCAN+rVV10": 0.52, "rev-vdW-DF2": 0.63, "RPBE": 1.07}, {"member": "acac", "note": "[surface] + 3 Hacac → [flat surface] + Rh(acac)₃ + 1.5 H₂. Its own record lists a doubt.", "r²SCAN+rVV10": -1.01, "rev-vdW-DF2": -0.8, "RPBE": 0.01}, {"member": "hfac", "note": "[surface] + 3 Hhfac → [flat surface] + Rh(hfac)₃ + 1.5 H₂. Its own record lists a doubt.", "r²SCAN+rVV10": -1.37, "rev-vdW-DF2": -1.14, "RPBE": -0.24}], "agreement": {"margin": 0.03, "all methods but RPBE": {"on_each_member's_sign": {"agree": 3, "disagree": 0}, "on_each_pair's_order": {"agree": 3, "disagree": 0}}, "all methods": {"on_each_member's_sign": {"agree": 2, "disagree": 0, "too_close_to_tell": 1}, "on_each_pair's_order": {"agree": 3, "disagree": 0}}, "rev-vdW-DF2 against r²SCAN+rVV10": {"on_each_member's_sign": {"agree": 3, "disagree": 0}, "on_each_pair's_order": {"agree": 3, "disagree": 0}, "mean_difference": 0.183, "mean_absolute_difference_as_percent_of_the_mean_size": 19.0, "mean_absolute_difference_in_changes_between_members_as_percent_of_their_mean_size": 6.3}, "RPBE against r²SCAN+rVV10": {"on_each_member's_sign": {"agree": 2, "disagree": 0, "too_close_to_tell": 1}, "on_each_pair's_order": {"agree": 3, "disagree": 0}, "mean_difference": 0.9, "mean_absolute_difference_as_percent_of_the_mean_size": 93.1, "mean_absolute_difference_in_changes_between_members_as_percent_of_their_mean_size": 30.7}}}, {"quantity": "the energy of the whole removal from the bulk crystal, in eV", "methods_and_checks": ["A model of a step in thermal atomic layer etching. Materials and reagents are varied systematically, so this pair needn't be a known or workable etch. Each value is the energy of its equation's right side less the left, so a large positive one is a very unfavourable step. What isn't in square brackets is a gas. Each gas is the one written molecule, though some would condense or form dimers, as those of Al and Ga do strongly. Plane-wave PAW DFT, with no zero-point terms. Learned potentials proposed the structures, r²SCAN+rVV10 converged them, and any other method is a single point on those. RPBE has no dispersion term, so can put a state that dispersion binds, as it does a large adsorbed molecule, far too high. This sort of step hasn't been checked against measurements on surfaces."], "members": [{"member": "HCOO", "note": "[Rh's share of the crystal] + 3 HCOOH → Rh(HCOO)₃ + 1.5 H₂. Its own record lists a doubt.", "r²SCAN+rVV10": 2.11, "rev-vdW-DF2": 2.25, "RPBE": 2.37}, {"member": "acac", "note": "[Rh's share of the crystal] + 3 Hacac → Rh(acac)₃ + 1.5 H₂. Its own record lists a doubt.", "r²SCAN+rVV10": 0.58, "rev-vdW-DF2": 0.82, "RPBE": 1.31}, {"member": "hfac", "note": "[Rh's share of the crystal] + 3 Hhfac → Rh(hfac)₃ + 1.5 H₂. Its own record lists a doubt.", "r²SCAN+rVV10": 0.22, "rev-vdW-DF2": 0.48, "RPBE": 1.06}], "agreement": {"margin": 0.03, "all methods but RPBE": {"on_each_member's_sign": {"agree": 3, "disagree": 0}, "on_each_pair's_order": {"agree": 3, "disagree": 0}}, "all methods": {"on_each_member's_sign": {"agree": 3, "disagree": 0}, "on_each_pair's_order": {"agree": 3, "disagree": 0}}, "rev-vdW-DF2 against r²SCAN+rVV10": {"on_each_member's_sign": {"agree": 3, "disagree": 0}, "on_each_pair's_order": {"agree": 3, "disagree": 0}, "mean_difference": 0.213, "mean_absolute_difference_as_percent_of_the_mean_size": 22.0, "mean_absolute_difference_in_changes_between_members_as_percent_of_their_mean_size": 6.3}, "RPBE against r²SCAN+rVV10": {"on_each_member's_sign": {"agree": 3, "disagree": 0}, "on_each_pair's_order": {"agree": 3, "disagree": 0}, "mean_difference": 0.61, "mean_absolute_difference_as_percent_of_the_mean_size": 62.9, "mean_absolute_difference_in_changes_between_members_as_percent_of_their_mean_size": 30.7}}}]}